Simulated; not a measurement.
{"reaction": "Pt(PF3)3 + H2O → PtH(OH)(PF3)3", "what": "Oxidative addition in the gas: the metal inserts into the O–H bond of H2O.", "about": "One reaction of two uncharged molecules in the gas. The first is a precursor for atomic layer or chemical vapour deposition, a fragment of one or the product of its earlier exchanges, and the other a co-reactant, etchant, by-product or radical that it may meet. Such reactions run where doses overlap, and are only analogues of those on a surface. The reaction was listed by rule, so the same pair may react faster in another way, and its molecules may never have been made. Each is taken as a monomer, though some, such as BH3 and many of Al's, dimerise. Formulas show which atoms are joined, and no multiple bonds.", "method": {"program": "PySCF 2.15.1, in Gaussian basis sets with density fitting. Elements beyond Kr have scalar-relativistic core potentials, and lighter ones no relativity.", "search": "The learned potential OrbMol-v2 searched each molecule's shapes, conformers and spins. It sought the path from random guesses with the bonds half made, and by drawing the free molecules together, and followed each saddle down on both sides. Isomers of one complex are taken to interconvert freely.", "structures": "The lowest few forms of each molecule and the lowest path's saddles were relaxed in ωB97X-D3(BJ), in def2-TZVP with def2-SVP on C and H. So were that path's intermediates, and the reactants' complex and the deepest one where the potential binds them by over 34 kJ/mol, in one whole spin. That functional also gave the harmonic vibrations (by finite differences), the dipoles, the Mayer bond orders and the Hirshfeld charges, whose free atoms are spherical, spin-restricted Hartree–Fock ones.", "energies": "Single points on those structures in def2-TZVPD, with no counterpoise correction. ωB97M-V is the main method, and each molecule has the spin that is lowest in it. Open shells are unrestricted, and so is a singlet saddle, pair's complex or molecule with a partly filled d shell, where ωB97X-D3(BJ) finds that lower. Those states were tested for stability only in that functional, from which the others start. The d⁰ molecules of Cr, Ru and Os were tested too, unless a doubt says otherwise, but are taken as open shells only where all four functionals prefer that by 8 kJ/mol or more, since exact exchange favours it. Other singlet molecules are restricted and untested. r²SCAN has no exact exchange, and usually puts barriers too low. Spin–orbit coupling is left out, but for the levels of free O, OH and halogen atoms, which are from separate first-order PBE0 runs in our DFT code.", "thermal_terms": "Ideal gases at 1 bar, of rigid rotors with unscaled harmonic vibrations, each in one conformer. The entropy of modes under about 100 cm⁻¹ is damped by Grimme's formula. All the methods share these terms."}, "known_errors": ["Against measurements on small molecules, ωB97M-V missed three of our five marks. Its reaction enthalpies are off by 7 kJ/mol on average (8%) in 27 cases with no transition metal, which passed, and by 20 (24%) in 14 with one, which missed. Its 16 rates of abstraction are off threefold on average, which passed. Its 12 other rates are off twentyfold, and their changes between like cases by 106%, which missed. The worst are its only two of transition metals: Ti(NMe2)4 with NH3 is ten million times too slow, for no known reason, and Fe(CO)4 with H2, which changes spin, 20,000 times too fast. Its 20 activation energies are off by 7 kJ/mol (42%), which missed. In that order CCSD(T), which lacks that Ti case, is off by 6%, 16%, elevenfold, eightfold and 21%. Four more cases have no calculated rate. Nearly all the rates are of silanes and germanes, and none is of Mo, W, Ru, Rh or Ir, nor of an exchange between centres, a silylation, an addition to an oxo or a transfer of O.", "In 47 random cases with a rate, most of them small, a separate search from other random starts gave one over ten times higher in 1 (2%), by 300,000 times, and over ten times lower in 2.", "DFT refines only the potential's lowest saddle for a stage, unless that fails. "], "molecules": {"Pt(PF3)3": {"spin": "singlet", "charges_e": ["Pt -0.03"], "dipole_D": 0.01, "symmetry_number": 6}, "H2O": {"spin": "singlet", "reacting_bonds": ["O–H 0.96 Å, order 1.00"], "dipole_D": 2.05, "symmetry_number": 2}, "PtH(OH)(PF3)3": {"spin": "singlet", "reacting_bonds": ["Pt–O 2.09 Å, order 0.60", "Pt–H 1.58 Å, order 0.81"], "charges_e": ["Pt +0.15"], "dipole_D": 1.95, "symmetry_number": 1}}, "the_parted_bond_in_the_product": "O–H 3.66 Å, order 0.10", "reaction_enthalpy_at_298_K_kJ_mol": {"ωB97M-V": 94.3, "PW6B95-D3(BJ)": 107.3, "PBE0-D3(BJ)": 97.4, "r²SCAN-D4": 77.1, "range": "30.2 kJ/mol, 32% of their mean size", "signs": "agree"}, "of_which_zero_point_kJ_mol": 2.6, "reaction_entropy_at_298_K_J_mol_K": -139.5, "ωB97M-V_reaction_free_energy_at_1_bar_kJ_mol": {"100 °C": 146.8, "200 °C": 161.2, "300 °C": 175.5, "400 °C": 189.6}, "paths": [{"whole_spin": "singlet", "tries": 240, "path": "None was found, which doesn't show that the reaction is slow."}], "doubts": ["Some of these results are doubtful; see the notes after them."], "notes_on_the_results": {"doubts": ["In ωB97X-D3(BJ) PtH(OH)(PF3)3 has a singlet form at least 79 kJ/mol lower, in which a new P–O bond has formed and a ligand has left the Pt, so it may not last."]}, "run_times": ["search over shapes, conformers and spins, with the learned potential OrbMol-v2, 3 runs (3 to 16 atoms): 13 to 69 s each on 4 vCPUs (AMD EPYC, Intel Xeon).", "ωB97X-D3(BJ) relaxations and vibrations, and single points in four functionals, in PySCF, 2 runs (13 to 16 atoms): 1,289 to 4,267 s each on 32 vCPUs (AMD EPYC).", "ωB97X-D3(BJ) relaxations and vibrations, and single points in four functionals, in PySCF (3 atoms): 18 s on 4 vCPUs (AMD EPYC).", "search for a reaction's path, with the learned potential OrbMol-v2, 2 runs (16 atoms): 447 to 739 s each on 16 vCPUs (AMD EPYC)."]}